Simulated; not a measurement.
{"material": "I4/m Ba₂CaWO₆(112) on R-3m Ba₂NF(10-14)", "family": "junctions of semiconductors and insulators", "design": {"substrate": "Ba2NF", "film": "Ba2CaWO6", "fit": 1}, "method": "One abrupt interface between two stoichiometric slabs in vacuum, at 0 K, with the film strained to the substrate. Indices are on the axes of each space group's standard setting. Each crystal was relaxed beforehand in r²SCAN+rVV10 in VASP. The learned potential PET-MAD ranked its faces and endings, and with D3 chose the arrangement, and but for magnetic metals and some other magnets set the film's thinning and inner displacements and each slab's far face, which DFT holds as they are. r²SCAN+rVV10 in our DFT code (PAW, 480 eV, dipole correction) relaxed up to 6 Å on each side of the interface, and the same atoms of each slab alone, for up to three pairs of endings. The values are those of the pair with the highest work of separation less the cost of its two cuts, which is the potential's less what the bare slabs gain in DFT. Band edges are those of the unstrained bulk crystals in HSE06, plus any spin–orbit shift from r²SCAN in VASP, lined up by the atoms' potentials in each slab's middle, and followed to the interface along any field there.", "check_against_measurements": {"summary": "The valence offsets were compared with published measurements on 103 pairs, whatever face was measured, and the conduction offsets on 40, many of them derived from measured gaps. They were 0.91 and 0.93 eV off (root mean square). Half of the valence offsets were within 0.38 eV, but 19 missed by over 1 eV, and the worst by 3.9 eV. Sorted afterwards, those with a face that is said to be made neutral by a partly filled plane, or with a warning of a field, did no better than predicting no change, and those with a gap of over 6 eV were about 1.2 eV off. The work and the dipole are unchecked. About a fifth of the library was added after this comparison: most of its magnets, ordered alloys and semimetals, every crystal of over 24 atoms, and those with Pr, Nd or a noble gas.", "properties": {"valence offset": {"bar": "missed, with a mean error in a change of 0.92 eV, against a bar of 0.35 and 1.76 for predicting no change", "least_change_taken_as_resolved": "0.95 eV"}, "conduction offset": {"bar": "missed, with a mean error in a change of 0.70 eV, against a bar of 0.35 and 1.42 for predicting no change", "least_change_taken_as_resolved": "0.95 eV"}}}, "known_limit": "Our DFT code often warns that a k-mesh, which is shifted off Γ, lacks the crystal's symmetry. For 107 bulk crystals with that warning, the HSE06 gaps were within 0.1 eV of VASP's. Its effect on the slabs is untested.", "warnings": ["Nothing tests how far the two crystals would react in time, or whether this interface could be grown. Other faces, endings or oxygen contents can give very different values."], "caution": "Some of these results are doubtful; see the notes after them.", "substrate": {"formula": "Ba2NF", "space_group": "R-3m", "lattice_lengths_A": [3.977, 3.977, 19.709], "face": "(10-14)", "cells_in_the_ending": 1, "outer_planes_before_relaxing": "Ba₂NF, Ba₂NF at 2.9 Å", "on_the_relaxed_bare_face": "each element's outermost atom lies at a depth of 0.0 Å for Ba, 0.2 Å for F and 0.3 Å for N", "hse06_gap_eV": 1.84, "r2scan_rvv10_gap_without_spin_orbit_coupling_eV": 1.1, "spin_orbit_coupling_included": true, "bare_ionisation_energy_eV": 2.84, "bare_electron_affinity_eV": 1.0}, "film": {"formula": "Ba2CaWO6", "space_group": "I4/m", "lattice_lengths_A": [5.925, 5.925, 8.382], "face": "(112)", "cells_in_the_ending": 1, "outer_planes_before_relaxing": "O₂, Ba₂CaWO₂ at 1.4 Å, O₄ at 2.8 Å (the cut goes through a plane of O₄, and leaves it partly filled, with O₂)", "on_the_relaxed_bare_face": "each element's outermost atom lies at a depth of 0.0 Å for O, 1.1 Å for W, 1.4 Å for Ba and 1.4 Å for Ca", "note": "The lattice lengths are the unstrained crystal's, and the bare levels the strained film's.", "hse06_gap_eV": 4.25, "r2scan_rvv10_gap_without_spin_orbit_coupling_eV": 3.27, "spin_orbit_coupling_included": true, "bare_ionisation_energy_eV": 6.61, "bare_electron_affinity_eV": 2.36}, "fit": "2 cells of Ba₂CaWO₆(112) on 3 of Ba₂NF(10-14), with [1-10] along [20-2-1], in 95.6 Å² and 236 atoms; the film is strained by +0.7% and −4.3% in the plane and +1.1% along its normal", "values": {"valence_offset_eV": -2.39, "conduction_offset_eV": 0.02, "work_of_separation_J_per_m2": 1.05, "shortest_distance_across_A": 2.56, "interface_dipole_eV": 1.38, "alignment": "between types I and II, as the two conduction edges are nearly level"}, "standard_errors": {}, "definitions": {"valence_offset_eV": "The film's valence edge less the substrate's.", "conduction_offset_eV": "The film's conduction edge less the substrate's.", "work_of_separation_J_per_m2": "The energy to part the interface into two relaxed slabs, with the film still strained.", "shortest_distance_across_A": "The shortest distance between an atom of the substrate and one of the film.", "interface_dipole_eV": "How far joining raises the film's levels against the substrate's, from where a common vacuum level puts them."}, "search": ["the learned potential PET-MAD, with D3's dispersion, relaxed 32 placings of 2 pairs of endings, and has a work of separation of 1.14 J/m² for this one", "Ba₂NF ends, before relaxing and in one cell of its face, in Ba₂NF, Ba₂NF at 2.9 Å", "Ba₂CaWO₆ ends, before relaxing and in one cell of its face, in O₂, Ba₂CaWO₂ at 1.4 Å, O₄ at 2.8 Å (the cut goes through a plane of O₄, and leaves it partly filled, with O₂)"], "other_endings": ["in the same DFT with Ba₂CaWO₆ ending in O₂, Ba₂CaWO₂ at 1.6 Å, O₄ at 3.1 Å (the cut goes through a plane of O₄, and leaves it partly filled, with O₂), which ranks 0.53 J/m² behind: valence offset −3.36 eV, conduction offset −0.96 eV, dipole +1.07 eV and work of separation 0.58 J/m², with a bare ionisation energy of 7.27 eV for Ba₂CaWO₆ and Ba–N nearest across (its joined cell's furthest atom, of Ba, moved 1.05 Å)"], "bonding": "shortest distance across 2.56 Å (Ca–N, the film's atom first); contacts within 1.17 times their covalent radii and 0.7 Å of both atoms' shortest: Ca–N 3.1 per nm² at 2.56–2.68 Å, O–Ba 11.5 per nm² at 2.69–3.17 Å, Ba–N 4.2 per nm² at 2.85–3.22 Å, Ca–Ba 1.0 per nm² at 3.24 Å, Ba–Ba 2.1 per nm² at 3.40–3.52 Å, W–Ba 1.0 per nm² at 3.40 Å", "structure": {"cell_A": [[0.0, 8.015, 0.0], [-11.93, 0.0, 0.0], [0.0, 0.0, 56.0]], "symbols": "Ba N F Ba Ba N F Ba Ba N F Ba Ba N F Ba Ba N F Ba Ba N F Ba Ba N F Ba Ba N F Ba Ba N F Ba Ba N F Ba Ba N F Ba Ba N F Ba Ba N F Ba Ba N F Ba Ba N F Ba Ba N F Ba Ba N F Ba Ba N F Ba Ba N F Ba Ba N F Ba Ba N F Ba Ba N F Ba Ba N F Ba Ba N F Ba O O O Ba Ba Ca W O O O O O O Ba Ba Ca W O O O O O O Ba Ba Ca W O O O O O O Ba Ba Ca W O O O O O O Ba Ba Ca W O O O O O O Ba Ba Ca W O O O O O O Ba Ba Ca W O O O O O O Ba Ba Ca W O O O O O O Ba Ba Ca W O O O O O O Ba Ba Ca W O O O O O O Ba Ba Ca W O O O O O O Ba Ba Ca W O O O O O O Ba Ba Ca W O O O O O O Ba Ba Ca W O O O", "substrate_atoms": 96, "positions_from_the_learned_potential_A": [[-7.95, 0.51, 6.84], [-5.96, 2.2, 7.18], [-5.95, 6.34, 7.02], [-3.98, 4.15, 7.06], [-5.97, 2.36, 9.73], [-3.98, 4.27, 9.75], [-3.97, 0.23, 9.63], [-5.97, 6.12, 9.85], [-7.95, 4.28, 12.55], [-5.97, 6.17, 12.63], [-5.97, 2.16, 12.63], [-3.98, 0.04, 12.71], [-5.97, 6.25, 15.37], [-3.98, 0.12, 15.45], [-3.98, 4.13, 15.45], [-5.97, 2.01, 15.53], [-7.95, 0.21, 18.19], [-5.97, 2.1, 18.27], [-5.97, 6.1, 18.27], [-3.98, 3.98, 18.36], [-5.97, 2.18, 21.02], [-3.98, 4.07, 21.1], [-3.98, 0.06, 21.1], [-5.97, 5.96, 21.18], [-7.95, 4.08, 23.84], [-5.95, 6.07, 24.03], [-5.89, 1.82, 23.61], [-3.99, 7.93, 24.1], [-6.08, 5.85, 27.12], [-8.02, 7.46, 28.04], [-7.85, 2.13, 25.65], [-5.81, 1.68, 27.22], [-3.97, 0.51, 6.84], [-1.98, 2.2, 7.18], [-1.98, 6.34, 7.02], [-0.01, 4.15, 7.06], [-1.99, 2.36, 9.73], [-0.0, 4.27, 9.75], [-11.93, 0.23, 9.63], [-1.99, 6.12, 9.85], [-3.98, 4.28, 12.55], [-1.99, 6.17, 12.63], [-1.99, 2.16, 12.63], [-0.0, 0.04, 12.71], [-1.99, 6.25, 15.37], [-0.0, 0.12, 15.45], [-0.0, 4.13, 15.45], [-1.99, 2.01, 15.53], [-3.98, 0.21, 18.19], [-1.99, 2.1, 18.27], [-1.99, 6.1, 18.27], [-0.0, 3.98, 18.36], [-1.99, 2.18, 21.02], [-0.0, 4.07, 21.1], [-0.0, 0.06, 21.1], [-1.99, 5.96, 21.18], [-4.0, 4.13, 23.84], [-2.05, 6.05, 23.95], [-1.76, 1.88, 23.77], [-11.92, 7.82, 24.18], [-2.11, 6.07, 26.84], [-4.1, 7.57, 27.99], [-3.81, 2.24, 25.7], [-1.66, 1.89, 27.1], [-11.93, 0.51, 6.84], [-9.94, 2.2, 7.18], [-9.93, 6.34, 7.02], [-7.96, 4.15, 7.06], [-9.95, 2.36, 9.73], [-7.95, 4.27, 9.75], [-7.95, 0.23, 9.63], [-9.94, 6.12, 9.85], [-11.93, 4.28, 12.55], [-9.94, 6.17, 12.63], [-9.94, 2.16, 12.63], [-7.95, 0.04, 12.71], [-9.94, 6.25, 15.37], [-7.95, 0.12, 15.45], [-7.95, 4.13, 15.45], [-9.94, 2.01, 15.53], [-11.93, 0.21, 18.19], [-9.94, 2.1, 18.27], [-9.94, 6.1, 18.27], [-7.95, 3.98, 18.36], [-9.94, 2.18, 21.02], [-7.95, 4.07, 21.1], [-7.95, 0.06, 21.1], [-9.94, 5.96, 21.18], [-0.03, 4.11, 23.76], [-9.87, 6.0, 24.08], [-10.03, 1.83, 23.73], [-7.93, 7.86, 24.09], [-10.21, 5.7, 26.87], [-0.04, 7.67, 27.03], [-11.61, 3.23, 26.12], [-9.89, 1.47, 27.05], [-7.44, 3.69, 49.16], [-10.5, 3.42, 49.16], [-11.74, 5.51, 47.97], [-8.94, 1.84, 47.77], [-8.99, 5.37, 47.79], [-5.97, 7.62, 47.76], [-5.98, 3.62, 48.11], [-6.17, 1.73, 47.79], [-7.34, 3.78, 46.51], [-10.56, 3.57, 46.5], [-10.27, 7.69, 46.36], [-7.62, 7.41, 46.34], [-8.75, 1.48, 45.06], [-5.96, 5.54, 44.98], [-5.97, 1.71, 44.99], [-8.94, 3.62, 44.9], [-8.95, 7.63, 44.91], [-9.12, 5.77, 44.81], [-7.59, 7.63, 43.56], [-10.31, 7.8, 43.59], [-7.31, 3.64, 43.32], [-10.55, 3.48, 43.3], [-11.78, 5.5, 42.06], [-8.93, 1.63, 41.93], [-8.95, 5.64, 41.95], [-5.96, 7.64, 41.94], [-5.96, 3.63, 41.94], [-6.09, 1.77, 41.82], [-10.57, 3.62, 40.56], [-7.33, 3.79, 40.59], [-10.29, 7.65, 40.32], [-7.57, 7.49, 40.3], [-8.8, 1.49, 39.06], [-5.95, 5.64, 38.94], [-5.96, 1.63, 38.95], [-8.94, 3.63, 38.94], [-8.94, 7.64, 38.94], [-9.08, 5.77, 38.82], [-7.58, 7.63, 37.56], [-10.31, 7.8, 37.59], [-7.31, 3.64, 37.33], [-10.55, 3.48, 37.3], [-11.78, 5.5, 36.06], [-8.93, 1.63, 35.94], [-8.95, 5.64, 35.96], [-5.96, 7.64, 35.95], [-5.96, 3.63, 35.95], [-6.09, 1.77, 35.83], [-10.56, 3.62, 34.57], [-7.33, 3.79, 34.6], [-10.29, 7.65, 34.33], [-7.57, 7.49, 34.31], [-8.77, 1.5, 33.05], [-5.94, 5.63, 32.97], [-5.96, 1.64, 32.99], [-8.96, 3.64, 32.99], [-8.94, 7.64, 32.96], [-9.14, 5.78, 32.8], [-7.56, 7.6, 31.6], [-10.29, 7.87, 31.54], [-7.31, 3.65, 31.38], [-10.65, 3.35, 31.36], [-11.56, 5.54, 30.07], [-8.76, 1.71, 30.25], [-8.81, 5.6, 30.1], [-5.95, 7.63, 29.81], [-11.89, 3.67, 29.85], [-6.02, 1.76, 29.99], [-10.37, 3.51, 28.73], [-7.24, 3.74, 28.62], [-1.48, 3.69, 49.16], [-4.53, 3.42, 49.16], [-5.77, 5.51, 47.97], [-2.97, 1.84, 47.77], [-3.02, 5.37, 47.79], [-0.01, 7.62, 47.76], [-0.02, 3.62, 48.11], [-0.21, 1.73, 47.79], [-1.37, 3.78, 46.51], [-4.59, 3.57, 46.5], [-4.31, 7.69, 46.36], [-1.66, 7.41, 46.34], [-2.79, 1.48, 45.06], [-11.92, 5.54, 44.98], [-0.01, 1.71, 44.99], [-2.98, 3.62, 44.9], [-2.98, 7.63, 44.91], [-3.16, 5.77, 44.81], [-1.62, 7.63, 43.56], [-4.35, 7.8, 43.59], [-1.35, 3.64, 43.32], [-4.59, 3.48, 43.3], [-5.82, 5.5, 42.06], [-2.97, 1.63, 41.93], [-2.98, 5.64, 41.95], [-11.92, 7.64, 41.94], [-11.92, 3.63, 41.94], [-0.13, 1.77, 41.82], [-4.6, 3.62, 40.56], [-1.37, 3.79, 40.59], [-4.33, 7.65, 40.32], [-1.61, 7.49, 40.3], [-2.83, 1.49, 39.06], [-11.92, 5.64, 38.94], [-11.93, 1.63, 38.95], [-2.97, 3.63, 38.94], [-2.97, 7.64, 38.94], [-3.11, 5.77, 38.82], [-1.62, 7.63, 37.56], [-4.35, 7.8, 37.59], [-1.34, 3.64, 37.33], [-4.59, 3.48, 37.3], [-5.81, 5.5, 36.06], [-2.97, 1.63, 35.94], [-2.98, 5.64, 35.96], [-11.92, 7.64, 35.95], [-11.92, 3.63, 35.95], [-0.13, 1.77, 35.83], [-4.6, 3.62, 34.57], [-1.36, 3.79, 34.6], [-4.33, 7.65, 34.33], [-1.6, 7.49, 34.31], [-2.81, 1.48, 33.0], [-11.91, 5.62, 32.89], [-11.92, 1.64, 32.97], [-2.94, 3.63, 33.0], [-2.97, 7.62, 32.97], [-3.09, 5.77, 32.85], [-1.63, 7.6, 31.5], [-4.35, 7.76, 31.62], [-1.33, 3.69, 31.28], [-4.58, 3.53, 31.4], [-5.83, 5.51, 30.16], [-3.09, 1.65, 30.24], [-3.08, 5.57, 30.14], [-11.91, 7.68, 29.78], [-5.92, 3.66, 29.96], [-0.39, 1.81, 29.55], [-4.52, 3.6, 28.69], [-1.29, 4.11, 28.56]], "relaxed_positions_A": [[-7.95, 0.51, 6.84], [-5.96, 2.2, 7.18], [-5.95, 6.34, 7.02], [-3.98, 4.15, 7.06], [-5.97, 2.36, 9.73], [-3.98, 4.27, 9.75], [-3.97, 0.23, 9.63], [-5.97, 6.12, 9.85], [-7.95, 4.28, 12.55], [-5.97, 6.17, 12.63], [-5.97, 2.16, 12.63], [-3.98, 0.04, 12.71], [-5.97, 6.25, 15.37], [-3.98, 0.12, 15.45], [-3.98, 4.13, 15.45], [-5.97, 2.01, 15.53], [-7.95, 0.21, 18.19], [-5.97, 2.1, 18.27], [-5.97, 6.1, 18.27], [-3.98, 3.98, 18.36], [-5.97, 2.18, 21.02], [-3.98, 4.07, 21.1], [-3.98, 0.06, 21.1], [-5.97, 5.96, 21.18], [-7.95, 4.08, 23.86], [-5.94, 6.1, 24.05], [-5.89, 1.85, 23.62], [-3.97, 7.96, 24.04], [-6.09, 5.86, 27.08], [-8.01, 7.48, 28.06], [-7.83, 2.11, 25.63], [-5.79, 1.65, 27.18], [-3.97, 0.51, 6.84], [-1.98, 2.2, 7.18], [-1.98, 6.34, 7.02], [-0.01, 4.15, 7.06], [-1.99, 2.36, 9.73], [-0.0, 4.27, 9.75], [-11.93, 0.23, 9.63], [-1.99, 6.12, 9.85], [-3.98, 4.28, 12.55], [-1.99, 6.17, 12.63], [-1.99, 2.16, 12.63], [0.0, 0.04, 12.71], [-1.99, 6.25, 15.37], [0.0, 0.12, 15.45], [0.0, 4.13, 15.45], [-1.99, 2.01, 15.53], [-3.98, 0.21, 18.19], [-1.99, 2.1, 18.27], [-1.99, 6.1, 18.27], [0.0, 3.98, 18.36], [-1.99, 2.18, 21.02], [0.0, 4.07, 21.1], [0.0, 0.06, 21.1], [-1.99, 5.96, 21.18], [-4.01, 4.13, 23.84], [-2.04, 6.08, 23.97], [-1.74, 1.9, 23.79], [-11.92, 7.84, 24.12], [-2.13, 6.09, 26.79], [-4.15, 7.56, 27.99], [-3.8, 2.23, 25.69], [-1.63, 1.91, 27.05], [-11.93, 0.51, 6.84], [-9.94, 2.2, 7.18], [-9.93, 6.34, 7.02], [-7.96, 4.15, 7.06], [-9.95, 2.36, 9.73], [-7.95, 4.27, 9.75], [-7.95, 0.23, 9.63], [-9.94, 6.12, 9.85], [-11.93, 4.28, 12.55], [-9.94, 6.17, 12.63], [-9.94, 2.16, 12.63], [-7.95, 0.04, 12.71], [-9.94, 6.25, 15.37], [-7.95, 0.12, 15.45], [-7.95, 4.13, 15.45], [-9.94, 2.01, 15.53], [-11.93, 0.21, 18.19], [-9.94, 2.1, 18.27], [-9.94, 6.1, 18.27], [-7.95, 3.98, 18.36], [-9.94, 2.18, 21.02], [-7.95, 4.07, 21.1], [-7.95, 0.06, 21.1], [-9.94, 5.96, 21.18], [-0.04, 4.1, 23.76], [-9.88, 6.02, 24.1], [-10.04, 1.85, 23.75], [-7.92, 7.89, 24.04], [-10.23, 5.68, 26.83], [-0.06, 7.69, 27.06], [-11.56, 3.22, 26.11], [-9.87, 1.43, 27.0], [-7.45, 3.68, 49.14], [-10.5, 3.42, 49.15], [-11.74, 5.51, 47.95], [-8.94, 1.84, 47.75], [-8.99, 5.37, 47.78], [-5.98, 7.62, 47.74], [-5.99, 3.62, 48.09], [-6.18, 1.73, 47.77], [-7.34, 3.78, 46.49], [-10.56, 3.57, 46.48], [-10.28, 7.69, 46.34], [-7.63, 7.41, 46.33], [-8.76, 1.47, 45.04], [-5.96, 5.54, 44.96], [-5.98, 1.71, 44.97], [-8.95, 3.62, 44.88], [-8.95, 7.63, 44.89], [-9.13, 5.77, 44.79], [-7.59, 7.63, 43.54], [-10.32, 7.8, 43.57], [-7.32, 3.64, 43.3], [-10.56, 3.48, 43.28], [-11.79, 5.5, 42.04], [-8.94, 1.63, 41.91], [-8.95, 5.64, 41.93], [-5.96, 7.64, 41.92], [-5.96, 3.63, 41.92], [-6.1, 1.76, 41.8], [-10.57, 3.62, 40.54], [-7.34, 3.79, 40.57], [-10.3, 7.65, 40.3], [-7.58, 7.49, 40.28], [-8.8, 1.49, 39.04], [-5.96, 5.64, 38.92], [-5.97, 1.63, 38.93], [-8.95, 3.63, 38.92], [-8.95, 7.64, 38.92], [-9.08, 5.77, 38.8], [-7.59, 7.63, 37.55], [-10.32, 7.8, 37.57], [-7.31, 3.64, 37.31], [-10.56, 3.48, 37.28], [-11.78, 5.5, 36.04], [-8.94, 1.63, 35.92], [-8.95, 5.64, 35.94], [-5.96, 7.64, 35.93], [-5.96, 3.63, 35.93], [-6.1, 1.76, 35.81], [-10.57, 3.62, 34.55], [-7.33, 3.79, 34.58], [-10.3, 7.65, 34.31], [-7.57, 7.49, 34.29], [-8.77, 1.5, 33.06], [-5.94, 5.63, 32.93], [-5.96, 1.63, 32.95], [-8.97, 3.64, 32.96], [-8.94, 7.64, 32.93], [-9.14, 5.78, 32.79], [-7.56, 7.61, 31.59], [-10.29, 7.89, 31.52], [-7.31, 3.65, 31.36], [-10.64, 3.35, 31.35], [-11.55, 5.54, 30.07], [-8.77, 1.72, 30.21], [-8.82, 5.61, 30.05], [-5.97, 7.63, 29.79], [-11.89, 3.67, 29.83], [-6.02, 1.76, 29.99], [-10.38, 3.49, 28.72], [-7.24, 3.73, 28.59], [-1.49, 3.68, 49.14], [-4.54, 3.42, 49.15], [-5.78, 5.51, 47.95], [-2.98, 1.84, 47.75], [-3.03, 5.37, 47.78], [-0.02, 7.62, 47.74], [-0.02, 3.62, 48.09], [-0.21, 1.73, 47.77], [-1.38, 3.78, 46.49], [-4.6, 3.57, 46.48], [-4.31, 7.69, 46.34], [-1.66, 7.41, 46.33], [-2.8, 1.47, 45.04], [-11.93, 5.54, 44.96], [-0.01, 1.71, 44.97], [-2.98, 3.62, 44.88], [-2.99, 7.63, 44.89], [-3.16, 5.77, 44.79], [-1.63, 7.63, 43.54], [-4.36, 7.8, 43.57], [-1.35, 3.64, 43.3], [-4.59, 3.48, 43.28], [-5.82, 5.5, 42.04], [-2.97, 1.63, 41.91], [-2.99, 5.64, 41.93], [-11.93, 7.64, 41.92], [-11.93, 3.63, 41.92], [-0.13, 1.76, 41.8], [-4.61, 3.62, 40.54], [-1.37, 3.79, 40.57], [-4.33, 7.65, 40.3], [-1.61, 7.49, 40.28], [-2.84, 1.49, 39.04], [-11.92, 5.64, 38.92], [-11.94, 1.63, 38.93], [-2.98, 3.63, 38.92], [-2.98, 7.64, 38.92], [-3.12, 5.77, 38.8], [-1.62, 7.63, 37.55], [-4.35, 7.8, 37.57], [-1.35, 3.64, 37.31], [-4.59, 3.48, 37.28], [-5.82, 5.5, 36.04], [-2.97, 1.63, 35.92], [-2.99, 5.64, 35.94], [-11.93, 7.64, 35.93], [-11.93, 3.63, 35.93], [-0.13, 1.76, 35.81], [-4.61, 3.62, 34.55], [-1.37, 3.79, 34.58], [-4.33, 7.65, 34.31], [-1.61, 7.49, 34.29], [-2.81, 1.48, 33.01], [-11.91, 5.62, 32.83], [-11.93, 1.63, 32.91], [-2.94, 3.63, 32.96], [-2.97, 7.62, 32.94], [-3.11, 5.76, 32.84], [-1.64, 7.59, 31.49], [-4.36, 7.77, 31.6], [-1.34, 3.7, 31.26], [-4.58, 3.53, 31.38], [-5.84, 5.51, 30.15], [-3.1, 1.65, 30.19], [-3.09, 5.57, 30.1], [-11.91, 7.67, 29.72], [-5.93, 3.65, 29.93], [-0.39, 1.81, 29.57], [-4.52, 3.6, 28.66], [-1.26, 4.13, 28.53]], "largest_force_eV_per_A": 0.046}, "notes_on_the_results": {"warnings": ["In the slab of Ba₂CaWO₆, the elements' potentials have shifted from the bulk's by amounts that differ by 0.27 eV, and their mean places its edges.", "Ba₂CaWO₆'s bare levels, and so the dipole, are those of its partly filled plane, and may be far from a real surface's. So may the line-up, where the crystals hardly bond.", "The joined cell has rearranged, moving an atom of F in Ba₂NF by 2.2 Å, and another search could end elsewhere."]}, "run_times": ["structure search with the learned potential PET-MAD and D3 (236 atoms): 839 s on 16 vCPUs (AMD EPYC).", "r²SCAN+rVV10 potentials and edges of a bulk crystal in our DFT code, 2 runs (4 to 10 atoms): 5 to 16 s each on 16 vCPUs (AMD EPYC, Intel Xeon).", "HSE06 band edges of a bulk crystal in our DFT code, 2 runs (4 to 10 atoms): 5 to 11 s each on 16 vCPUs (AMD EPYC).", "r²SCAN+rVV10 relaxation of a slab in our DFT code, 5 runs (96 to 236 atoms): 69 to 1,572 s each on 16 vCPUs (AMD EPYC, Intel Xeon).", "r²SCAN+rVV10 single point of a slab in our DFT code, 5 runs (96 to 236 atoms): 38 to 1,125 s each on 16 vCPUs (AMD EPYC, Intel Xeon)."]}